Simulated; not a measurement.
{"formula": "Cs2CuCl7", "space_group": "I4/mmm", "property": "effective masses", "method": {"name": "r²SCAN+rVV10 without spin–orbit coupling or phonons, as the bare bands' conductivity masses, averaged over each edge's carriers at 300 K", "program": "The DFT code and BoltzTraP2 26.3.1", "known_error": "We have no test on the edges of a gap that may lie between d levels, whose masses depend strongly on the functional."}, "notes": ["A carrier's mass is the harmonic mean over directions.", "The distance to the next band is the least at one k-point, among the states within 0.1 eV of the edge.", "Values are capped at 50 mₑ. A heavier mass is only rough, and the interpolation's noise can make it far too light.", "Coordinates of k are in the reciprocal axes of the conventional cell.", "The remaining notes are on the crystal's structure and ground state.", "DFT overbinds the Cl₃⁻ ion. In our test of the free ion, Cl⁻ and Cl₂ bind by 1.07 eV in CCSD(T), but by 1.50 in r²SCAN and 1.29 in HSE06. So a crystal that holds it can seem more stable than it is, by about that difference for each ion. In our tests on three salts of Br₃⁻ and I₃⁻, which are measured from the solid halogens, r²SCAN and HSE06 differed by under 0.1 eV, against 0.6 to 0.7 for those of F₃⁻.", "r²SCAN+rVV10 puts Cu's and Ag's filled d levels too high, so such a compound's gap is typically 1 to 2 eV too narrow, and can close."], "caution": "Some of these results are doubtful; see the notes after them.", "structure": {"cell": {"a": 7.421, "c": 10.328}, "sites": [["Cs", "4d", 0, 0.5, 0.25], ["Cu", "2a", 0, 0, 0], ["Cl", "2b", 0, 0, 0.5], ["Cl", "4e", 0, 0, 0.2786], ["Cl", "8h", 0.2076, 0.2076, 0]], "relaxed_in": "r²SCAN+rVV10", "starting_structure": "a guess, made by putting other elements into another crystal's structure, and relaxing or resizing it with learned potentials"}, "values": {"electron_mass_mₑ": 0.66, "electron_masses_by_direction_mₑ": {"in the ab plane": 0.44, "along c": "over 50"}, "electron_density_of_states_mass_mₑ": 2.2, "effective_density_of_conduction_states_at_300_K_per_cm3": 8.4e+19, "conduction_bottom_at": "zone-boundary point k = (0.5, 0.5, 0)", "distance_to_the_next_conduction_band_eV": 1.73, "hole_mass_mₑ": 2.3, "hole_masses_by_direction_mₑ": {"in the ab plane": 1.7, "along c": 7.0}, "hole_density_of_states_mass_mₑ": 11, "effective_density_of_valence_states_at_300_K_per_cm3": 9.4e+20, "valence_top_at": "near k = (0.2, 0.2, 0.8)", "distance_to_the_next_valence_band_eV": 0.0}, "ground_state": {"method": "r²SCAN+rVV10", "program": "dft", "energy_above_hull_meV_per_atom": 0, "magnetic_order": "none"}, "notes_on_the_results": {"notes": ["Electrons, whose edge lies at the zone-boundary point k = (0.5, 0.5, 0): 0.44 mₑ in the ab plane and 3700 along c, with a harmonic mean of 0.66. Their density-of-states mass, with all bands and valleys, is 2.24 mₑ. At the edge's own wavevector, the next band lies 1.83 eV higher. Among the states within 0.1 eV of the edge, that vertical distance falls to about 1.73 eV.", "The gap of these bands, 0.94 eV, is well under HSE06's with spin–orbit coupling, 1.76, but HSE06 can overstate the gaps of such compounds, so either may be the nearer."]}, "run_times": {"this_property": ["r²SCAN+rVV10 single point with band energies, 2 runs (10 atoms, 3×3×3 k-mesh): 6 s (bands at 27 k-points) and 6 s (bands at 1 k-point) on 4 vCPUs.", "r²SCAN+rVV10 single point with band energies, 5 runs (10 atoms, 3×3×3 k-mesh): from 6 s (bands at 159 k-points) to 11 s (bands at 320 k-points) on 16 vCPUs (AMD EPYC), summing to 42 s.", "BoltzTraP2, band interpolation and Boltzmann transport (10 atoms, 7 bands, 557 irreducible k-points): 13 s on 4 vCPUs (Intel Xeon).", "Together these used 13 vCPU-minutes."]}}